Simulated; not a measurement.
{"formula": "SrAu2S4", "space_group": "I4_1/a", "property": "band gap", "method": {"name": "HSE06, without phonons or spin–orbit coupling, but for the values that name the coupling", "program": "dft", "known_error": "In our tests on 150 semiconductors to which it gave 1 to 4 eV, HSE06 missed the measured gap by 0.3 eV on average, and was up to about 1 eV too narrow in ionic ones."}, "notes": ["HSE06's band edges were sought on its k-mesh, at points where the ground state's bands lie at or near their edges, and where its own levels pointed to a narrower gap. So a place that symmetry doesn't fix is usually taken from those bands, and is only rough.", "The change that spin–orbit coupling makes to the gap is from HSE06 made self-consistent with it.", "Coordinates of k are in the reciprocal axes of the conventional cell."], "values": {"band_gap_eV": 1.57, "gap_type": "indirect", "valence_top_at": "near k = (0.13, 0.48, 0)", "conduction_bottom_at": "Γ", "least_direct_gap_eV": 1.63, "least_direct_gap_at": "Γ", "band_gap_with_spin_orbit_eV": 1.6, "least_direct_gap_with_spin_orbit_eV": 1.69}, "structure": {"origin_choice": 2, "cell": {"a": 7.261, "c": 12.067}, "sites": [["Sr", "4a", 0, 0.25, 0.125], ["Au", "8d", 0, 0, 0.5], ["S", "16f", 0.1467, 0.0317, 0.3251]], "relaxed_in": "r²SCAN", "starting_structure": "a guess, made by putting other elements into another crystal's structure, and relaxing or resizing it with learned potentials"}, "ground_state": {"method": "r²SCAN", "program": "dft", "energy_above_hull_meV_per_atom": 0, "band_gap_eV": 0.94, "band_gap_with_spin_orbit_eV": 0.96, "magnetic_order": "none"}, "run_times": {"this_property": ["HSE06 single point with band energies, 2 runs (14 atoms, bands at 1 k-point): 14 s (16 k-points) and 42 s (4×4×4 k-mesh) on 16 vCPUs (AMD EPYC).", "HSE06+SOC single point with band energies (14 atoms, 16 k-points, bands at 1 k-point): 80 s on 32 vCPUs (AMD EPYC).", "Together these used 58 vCPU-minutes."]}}